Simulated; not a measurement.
{"series": "Selective deposition: Mo(PhEt)₂ [bis(ethylbenzene)molybdenum] on a layer of aniline on each surface", "what_changes": "the surface", "about": "These values are gathered from the members' own records, and the series may have further members that aren't given here. A pair of members is compared in the methods that have both. The methods disagree on it if two put it in opposite orders, each by more than any stated margin, and it's otherwise too close to tell if one is within that margin. Signs are counted likewise. A percentage is null where the mean size is within the margin. Agreement between methods doesn't show that they're right.", "quantities": [{"quantity": "the whole precursor's adsorption energy on the full layer, in eV", "methods_and_checks": ["Plane-wave PAW DFT on slabs in the DFT code. Learned potentials proposed the structures, r²SCAN+rVV10 converged them, and any other method is a single point on those. Energies have no zero-point terms. Each member has the fastest of its searched reactions, by transition-state theory at 250 °C and 10 Pa, so the sort can change along the series. A product can fall back until its by-product leaves, or until a further step uses it up, which is assumed to take a second. An H atom that splits off an arriving molecule on a metal is assumed not to return. The layer is one packing in a small periodic cell, on an ideal slab, and a missing molecule repeats in every cell. A real layer has a range of gaps, and boundaries and dirt, and can spread aside to make room. A co-reactant can also change it, as by hydrolysing a silane's remaining ligands. So these numbers don't say whether a real film grows. No barrier in a layer has been checked against a measurement. Forty cases on layers were searched again, from another seed and with twice the effort. In r²SCAN+rVV10, 76 bound states moved by 0.06 eV on average (5% of the binding), and three were lower by 0.2 to 0.9 eV. 126 reactions' tops moved by 0.15 eV (13% of their mean distance from the gas's level): 12 were lower by 0.2 to 1.3 eV, and 14 higher by 0.2 to 1.0. So the fastest rate at 250 °C moved over a hundredfold on 17 of 75 faces. Both searches share their potentials and their rules for sites, and can miss the same path. These are calculated steps on ideal slabs, and no forecast of whether or where a film grows, even where the methods agree. A rule that we built on such steps called 22 of 50 published cases of selective deposition rightly (44%), where always saying “no selectivity” gets 25."], "members": [{"member": "amorphous Al₂O₃ with 7.2 OH per nm²", "r²SCAN+rVV10": -0.76, "rev-vdW-DF2": -0.66, "optB88-vdW": -0.99, "HSE06-D3(BJ)": -0.82}, {"member": "bare TiN(100)", "r²SCAN+rVV10": -0.69, "rev-vdW-DF2": -0.64, "optB88-vdW": -0.91}, {"member": "bare W(110)", "r²SCAN+rVV10": -0.99, "rev-vdW-DF2": -0.85, "optB88-vdW": -1.17}]}, {"quantity": "the energy of the fastest reaction's top on the full layer, from the reactants, in eV", "methods_and_checks": ["Plane-wave PAW DFT on slabs in the DFT code. Learned potentials proposed the structures, r²SCAN+rVV10 converged them, and any other method is a single point on those. Energies have no zero-point terms. Each member has the fastest of its searched reactions, by transition-state theory at 250 °C and 10 Pa, so the sort can change along the series. A product can fall back until its by-product leaves, or until a further step uses it up, which is assumed to take a second. An H atom that splits off an arriving molecule on a metal is assumed not to return. The layer is one packing in a small periodic cell, on an ideal slab, and a missing molecule repeats in every cell. A real layer has a range of gaps, and boundaries and dirt, and can spread aside to make room. A co-reactant can also change it, as by hydrolysing a silane's remaining ligands. So these numbers don't say whether a real film grows. No barrier in a layer has been checked against a measurement. Forty cases on layers were searched again, from another seed and with twice the effort. In r²SCAN+rVV10, 76 bound states moved by 0.06 eV on average (5% of the binding), and three were lower by 0.2 to 0.9 eV. 126 reactions' tops moved by 0.15 eV (13% of their mean distance from the gas's level): 12 were lower by 0.2 to 1.3 eV, and 14 higher by 0.2 to 1.0. So the fastest rate at 250 °C moved over a hundredfold on 17 of 75 faces. Both searches share their potentials and their rules for sites, and can miss the same path. These are calculated steps on ideal slabs, and no forecast of whether or where a film grows, even where the methods agree. A rule that we built on such steps called 22 of 50 published cases of selective deposition rightly (44%), where always saying “no selectivity” gets 25."], "members": [{"member": "amorphous Al₂O₃ with 7.2 OH per nm²", "note": "[C₆H₆N]* + Mo(PhEt)₂ → [C₆H₆N]Mo(PhEt)* + PhEt, where the inhibitor's group is in square brackets. Its top is a constrained structure, and no saddle. Somewhere on its path other bonds changed too, or an inhibitor was pushed up.", "r²SCAN+rVV10": 3.59, "rev-vdW-DF2": 3.67, "optB88-vdW": 3.26, "HSE06-D3(BJ)": 3.71}, {"member": "bare TiN(100)", "note": "Mo(PhEt)₂ → C₁₆H₁₉Mo* + H*, by C–H scission, on the face's metal atoms. Its top is a constrained structure, and no saddle.", "r²SCAN+rVV10": 3.76, "rev-vdW-DF2": 3.96, "optB88-vdW": 3.51}, {"member": "bare W(110)", "note": "Mo(PhEt)₂ → C₁₆H₁₉Mo* + H*, by C–H scission.", "r²SCAN+rVV10": 0.2, "rev-vdW-DF2": 0.42, "optB88-vdW": 0.28}]}, {"quantity": "the whole precursor's adsorption energy on the layer with one molecule missing, in eV", "methods_and_checks": ["Plane-wave PAW DFT on slabs in the DFT code. Learned potentials proposed the structures, r²SCAN+rVV10 converged them, and any other method is a single point on those. Energies have no zero-point terms. Each member has the fastest of its searched reactions, by transition-state theory at 250 °C and 10 Pa, so the sort can change along the series. A product can fall back until its by-product leaves, or until a further step uses it up, which is assumed to take a second. An H atom that splits off an arriving molecule on a metal is assumed not to return. The layer is one packing in a small periodic cell, on an ideal slab, and a missing molecule repeats in every cell. A real layer has a range of gaps, and boundaries and dirt, and can spread aside to make room. A co-reactant can also change it, as by hydrolysing a silane's remaining ligands. So these numbers don't say whether a real film grows. No barrier in a layer has been checked against a measurement. Forty cases on layers were searched again, from another seed and with twice the effort. In r²SCAN+rVV10, 76 bound states moved by 0.06 eV on average (5% of the binding), and three were lower by 0.2 to 0.9 eV. 126 reactions' tops moved by 0.15 eV (13% of their mean distance from the gas's level): 12 were lower by 0.2 to 1.3 eV, and 14 higher by 0.2 to 1.0. So the fastest rate at 250 °C moved over a hundredfold on 17 of 75 faces. Both searches share their potentials and their rules for sites, and can miss the same path. These are calculated steps on ideal slabs, and no forecast of whether or where a film grows, even where the methods agree. A rule that we built on such steps called 22 of 50 published cases of selective deposition rightly (44%), where always saying “no selectivity” gets 25."], "members": [{"member": "amorphous Al₂O₃ with 7.2 OH per nm²", "r²SCAN+rVV10": -0.88, "rev-vdW-DF2": -0.78, "optB88-vdW": -1.17, "HSE06-D3(BJ)": -0.97}, {"member": "bare TiN(100)", "r²SCAN+rVV10": -0.82, "rev-vdW-DF2": -0.75, "optB88-vdW": -1.12}, {"member": "bare W(110)", "r²SCAN+rVV10": -1.06, "rev-vdW-DF2": -0.91, "optB88-vdW": -1.2}]}, {"quantity": "the energy of the fastest reaction's top on the layer with one molecule missing, from the reactants, in eV", "methods_and_checks": ["Plane-wave PAW DFT on slabs in the DFT code. Learned potentials proposed the structures, r²SCAN+rVV10 converged them, and any other method is a single point on those. Energies have no zero-point terms. Each member has the fastest of its searched reactions, by transition-state theory at 250 °C and 10 Pa, so the sort can change along the series. A product can fall back until its by-product leaves, or until a further step uses it up, which is assumed to take a second. An H atom that splits off an arriving molecule on a metal is assumed not to return. The layer is one packing in a small periodic cell, on an ideal slab, and a missing molecule repeats in every cell. A real layer has a range of gaps, and boundaries and dirt, and can spread aside to make room. A co-reactant can also change it, as by hydrolysing a silane's remaining ligands. So these numbers don't say whether a real film grows. No barrier in a layer has been checked against a measurement. Forty cases on layers were searched again, from another seed and with twice the effort. In r²SCAN+rVV10, 76 bound states moved by 0.06 eV on average (5% of the binding), and three were lower by 0.2 to 0.9 eV. 126 reactions' tops moved by 0.15 eV (13% of their mean distance from the gas's level): 12 were lower by 0.2 to 1.3 eV, and 14 higher by 0.2 to 1.0. So the fastest rate at 250 °C moved over a hundredfold on 17 of 75 faces. Both searches share their potentials and their rules for sites, and can miss the same path. These are calculated steps on ideal slabs, and no forecast of whether or where a film grows, even where the methods agree. A rule that we built on such steps called 22 of 50 published cases of selective deposition rightly (44%), where always saying “no selectivity” gets 25."], "members": [{"member": "amorphous Al₂O₃ with 7.2 OH per nm²", "note": "[C₆H₆N]* + Mo(PhEt)₂ → [C₆H₆N]Mo(PhEt)* + PhEt, where the inhibitor's group is in square brackets. Its top is a constrained structure, and no saddle.", "r²SCAN+rVV10": 3.03, "rev-vdW-DF2": 3.13, "optB88-vdW": 2.62, "HSE06-D3(BJ)": 3.1}, {"member": "bare TiN(100)", "note": "[C₆H₆N]* + Mo(PhEt)₂ → [C₆H₆N]Mo(PhEt)* + PhEt, where the inhibitor's group is in square brackets. It rises to its products."}, {"member": "bare W(110)", "note": "Mo(PhEt)₂ → C₁₆H₁₉Mo* + H*, by C–H scission.", "r²SCAN+rVV10": -0.81, "rev-vdW-DF2": -0.51, "optB88-vdW": -0.56}]}]}